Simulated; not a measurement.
{"series": "Wet etching by water, helped by NH₄⁺, with 3 further water molecules: Si(OSiH₃)–OSiH₃, with OH or F on the centre", "what_changes": "the number of F groups on the centre", "about": "These values are gathered from the members' own records, and the series may have further members that aren't given here. A pair of members is compared in the methods that have both. The methods disagree on it if two put it in opposite orders, each by more than any stated margin, and it's otherwise too close to tell if one is within that margin. Signs are counted likewise. A percentage is null where the mean size is within the margin. Agreement between methods doesn't show that they're right.", "quantities": [{"quantity": "the free-energy barrier at 25 °C, in kJ/mol, as the largest rise from the separate reactants, their complex or an intermediate", "methods_and_checks": ["Each cluster is a free molecule, whose name gives the bond that breaks after a dash, or as atoms 1 and 2 of its SMILES, and one step's rate isn't a film's etch rate. The functionals' values are def2-TZVPD single points by PySCF 2.15.1, in SMD water unless another continuum is named, on B3LYP-D4's structures, which a learned potential proposed, and with B3LYP-D4's vibrations. Any CCSD(T) is Psi4 1.11's DLPNO, with MP2's correction to the basis limit and ωB97M-V's solvation. The separate reactants are the cluster alone, and the etchant with its waters, each at 1 mol/L but for water, which is pure. Every method's barrier is along the path whose top is the lowest found by ωB97M-V, though it may start from a minimum beside that path, and every method's highest free energy is on that same path, which needn't be the lowest by the other methods. These calculations missed their check against measurements. ωB97M-V's barriers are 13 kJ/mol (17%) off on average for molecules in water, and order 49 of 53 clearly different pairs rightly, but its differences are about as far off as the measured ones are large. Against films' etch rates it's 27 kJ/mol (30%) off for Si, Ge and their compounds, and 44 (54%) too low for metals' oxides. It orders only 24 of 35 clear pairs of films rightly, and wrongly makes nitride faster than silica in dilute HF, and Ge slower than Si in H₂O₂.", "Water's own path also runs in such a bath, so a barrier above water's doesn't mean that this etchant slows the step."], "members": [{"member": "Si(OSiH₃)(OH)₂–OSiH₃", "note": "Associative.", "ωB97M-V": 101.2, "PBE0-D3(BJ)": 94.5, "r²SCAN-D4": 82.2, "LC-ωPBE-D3(BJ)": 100.8, "ωB97M-V in C-PCM": 112.1}, {"member": "Si(OSiH₃)F₂–OSiH₃", "note": "Associative.", "ωB97M-V": 63.5, "PBE0-D3(BJ)": 63.4, "r²SCAN-D4": 54.4, "LC-ωPBE-D3(BJ)": 68.2, "ωB97M-V in C-PCM": 67.7}], "agreement": {"margin": 4.0, "all methods": {"on_each_member's_sign": {"agree": 2, "disagree": 0}, "on_each_pair's_order": {"agree": 1, "disagree": 0}}, "PBE0-D3(BJ) against ωB97M-V": {"on_each_member's_sign": {"agree": 2, "disagree": 0}, "on_each_pair's_order": {"agree": 1, "disagree": 0}, "mean_difference": -3.4, "mean_absolute_difference_as_percent_of_the_mean_size": 4.1, "mean_absolute_difference_in_changes_between_members_as_percent_of_their_mean_size": 17.5}, "r²SCAN-D4 against ωB97M-V": {"on_each_member's_sign": {"agree": 2, "disagree": 0}, "on_each_pair's_order": {"agree": 1, "disagree": 0}, "mean_difference": -14.1, "mean_absolute_difference_as_percent_of_the_mean_size": 17.1, "mean_absolute_difference_in_changes_between_members_as_percent_of_their_mean_size": 26.3}, "LC-ωPBE-D3(BJ) against ωB97M-V": {"on_each_member's_sign": {"agree": 2, "disagree": 0}, "on_each_pair's_order": {"agree": 1, "disagree": 0}, "mean_difference": 2.15, "mean_absolute_difference_as_percent_of_the_mean_size": 3.1, "mean_absolute_difference_in_changes_between_members_as_percent_of_their_mean_size": 13.5}, "ωB97M-V in C-PCM against ωB97M-V": {"on_each_member's_sign": {"agree": 2, "disagree": 0}, "on_each_pair's_order": {"agree": 1, "disagree": 0}, "mean_difference": 7.55, "mean_absolute_difference_as_percent_of_the_mean_size": 9.2, "mean_absolute_difference_in_changes_between_members_as_percent_of_their_mean_size": 17.8}}}, {"quantity": "the path's highest free energy above the separate reactants at 25 °C, in kJ/mol", "methods_and_checks": ["Each cluster is a free molecule, whose name gives the bond that breaks after a dash, or as atoms 1 and 2 of its SMILES, and one step's rate isn't a film's etch rate. The functionals' values are def2-TZVPD single points by PySCF 2.15.1, in SMD water unless another continuum is named, on B3LYP-D4's structures, which a learned potential proposed, and with B3LYP-D4's vibrations. Any CCSD(T) is Psi4 1.11's DLPNO, with MP2's correction to the basis limit and ωB97M-V's solvation. The separate reactants are the cluster alone, and the etchant with its waters, each at 1 mol/L but for water, which is pure. Every method's barrier is along the path whose top is the lowest found by ωB97M-V, though it may start from a minimum beside that path, and every method's highest free energy is on that same path, which needn't be the lowest by the other methods. These calculations missed their check against measurements. ωB97M-V's barriers are 13 kJ/mol (17%) off on average for molecules in water, and order 49 of 53 clearly different pairs rightly, but its differences are about as far off as the measured ones are large. Against films' etch rates it's 27 kJ/mol (30%) off for Si, Ge and their compounds, and 44 (54%) too low for metals' oxides. It orders only 24 of 35 clear pairs of films rightly, and wrongly makes nitride faster than silica in dilute HF, and Ge slower than Si in H₂O₂.", "Water's own path also runs in such a bath, so a barrier above water's doesn't mean that this etchant slows the step."], "members": [{"member": "Si(OSiH₃)(OH)₂–OSiH₃", "ωB97M-V": 101.2, "PBE0-D3(BJ)": 94.5, "r²SCAN-D4": 82.2, "LC-ωPBE-D3(BJ)": 100.8, "ωB97M-V in C-PCM": 112.1}, {"member": "Si(OSiH₃)F₂–OSiH₃", "ωB97M-V": 63.5, "PBE0-D3(BJ)": 63.4, "r²SCAN-D4": 54.4, "LC-ωPBE-D3(BJ)": 68.2, "ωB97M-V in C-PCM": 67.7}], "agreement": {"margin": 4.0, "all methods": {"on_each_member's_sign": {"agree": 2, "disagree": 0}, "on_each_pair's_order": {"agree": 1, "disagree": 0}}, "PBE0-D3(BJ) against ωB97M-V": {"on_each_member's_sign": {"agree": 2, "disagree": 0}, "on_each_pair's_order": {"agree": 1, "disagree": 0}, "mean_difference": -3.4, "mean_absolute_difference_as_percent_of_the_mean_size": 4.1, "mean_absolute_difference_in_changes_between_members_as_percent_of_their_mean_size": 17.5}, "r²SCAN-D4 against ωB97M-V": {"on_each_member's_sign": {"agree": 2, "disagree": 0}, "on_each_pair's_order": {"agree": 1, "disagree": 0}, "mean_difference": -14.1, "mean_absolute_difference_as_percent_of_the_mean_size": 17.1, "mean_absolute_difference_in_changes_between_members_as_percent_of_their_mean_size": 26.3}, "LC-ωPBE-D3(BJ) against ωB97M-V": {"on_each_member's_sign": {"agree": 2, "disagree": 0}, "on_each_pair's_order": {"agree": 1, "disagree": 0}, "mean_difference": 2.15, "mean_absolute_difference_as_percent_of_the_mean_size": 3.1, "mean_absolute_difference_in_changes_between_members_as_percent_of_their_mean_size": 13.5}, "ωB97M-V in C-PCM against ωB97M-V": {"on_each_member's_sign": {"agree": 2, "disagree": 0}, "on_each_pair's_order": {"agree": 1, "disagree": 0}, "mean_difference": 7.55, "mean_absolute_difference_as_percent_of_the_mean_size": 9.2, "mean_absolute_difference_in_changes_between_members_as_percent_of_their_mean_size": 17.8}}}]}